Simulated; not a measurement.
{"title": "Ordered monolayers of R–OH (R = dodecyl) on bare Cu₂O(111)", "method": "Plane-wave PAW DFT in VASP 6.6.1, at 0 K with no vibrations. rev-vdW-DF2 relaxed the structures, and r²SCAN+rVV10, optB88-vdW and BEEF-vdW are single points on those. The three vdW-DFs use VASP's recommended PAW datasets at 500 eV, and r²SCAN+rVV10 harder ones at 600 eV. The single points have real-space projectors, a dipole correction and on a metal a finer mesh of k-points than the relaxations. Smearing is Gaussian, of 0.15 eV on a metal and otherwise 0.03, and energies are extrapolated to none. At each density, rigid molecules with extended chains were packed from random starts, the learned potential PET-MAD-S with D3 relaxed and varied the best of those, and DFT relaxed the lowest few. The free molecule is the lowest of up to four conformers, with its chain extended. A second search on the potential began from the lowest arrangements of the heads and their protons that it had found with ethyl tails.", "known_errors": "This kind of calculation missed our marks against measured monolayers, each of which was compared at its measured density, or else at the one with the lowest energy per molecule. For 33 layers the change of work function was off by 0.5 to 0.6 eV (69 to 87%, by the functional), mostly too negative, which is about as poor as guessing one value. Only 8 of those were measured from a clean face, and there rev-vdW-DF2 was off by 0.4 eV (56%). The tilts of 22 were off by 23° (109%), mostly too large. The thicknesses of 13 were off by 18%, and the densities of 18 by 19%, both mostly too small. The energies are unchecked. A second, harder search of 55 random layers found a packing over 0.1 eV lower for 3 of them, by up to 0.3 eV (16%). It moved their changes of work function, which depend strongly on the packing, by about 0.14 eV (12%) on average, and by up to 1.6 eV. Finer k-points moved 16 layers' energies by at most 0.02 eV (0.3% on average). The layer is a perfect crystal with at most three molecules in its cell, on a flat face. So small a cell can space the heads unevenly, which overstates a layer's crowding. A real layer has disordered chains, domains and pinholes, and may rebuild the face, as thiolates do on Cu, Ag and Au by binding adatoms. The search started from the stated form of the head, with acidic protons free to move, so another form may be lower. No barrier to forming the layer, or to its falling apart, was calculated. The energies leave out the entropy that a gas loses on binding, and any solvent, so they don't by themselves say which density forms. ", "face": {"name": "bare Cu₂O(111)", "made": "The slab was cut from the bulk crystal, with 4 trilayers, of which the lowest 2 are held. Its back is bare and relaxed. It keeps the lattice constants of r²SCAN+rVV10, and was relaxed again in each layer's own cell.", "reference": "In some cells the clean face takes another form, which in rev-vdW-DF2 lowers its energy by 0.13 eV per nm², and changes its work function by -0.13 eV. The energies and changes of work function all count from that form, whose gain per area and vacuum level are from runs in one such cell.", "caveat": "This is the stoichiometric face, whose singly bonded Cu have sunk sideways, 1.6 Å from their sites, and move easily. A face without them may be more stable, and wasn't tried."}, "molecule": {"formula": "C₁₂H₂₆O", "smiles": "OCCCCCCCCCCCC", "R": "dodecyl"}, "equation": "R–OH → RO* + H*", "notation": "* marks what is on the face, and a negative energy is downhill from the clean face and the gas. The H* is on one of the face's anions. A tilt is from the face's normal, and the thickness runs from the clean face's highest atom to each molecule's highest, both other than H, and is averaged over the cell's molecules. The change of work function is that of the vacuum level over the face, against that under the slab. It leaves out band bending.", "layers": [{"molecules_per_nm²": 4.84, "area_per_molecule_Å²": 20.7, "molecules_in_the_cell": 3, "k_points": "2×3", "energy_of_the_equation_per_molecule_eV": {"rev-vdW-DF2": -1.96, "r²SCAN+rVV10": -2.06, "optB88-vdW": -2.42, "BEEF-vdW": -1.52}, "energy_per_area_in_rev-vdW-DF2_eV_per_nm²": -9.5, "change_of_work_function_eV": {"rev-vdW-DF2": -1.61, "r²SCAN+rVV10": -1.64, "optB88-vdW": -1.62, "BEEF-vdW": -1.55}, "tilt_of_each_tail_degrees": [33, 31, 32], "thickness_Å": 14.3, "gauche_bonds_within_the_cell's_tails": 0, "each_molecule's_bonds_to_the_face_Å": ["none", "O–Cu 1.93", "O–Cu 1.97"], "packings_relaxed_with_the_potential": 462, "DFT's_other_packings_above_it_eV_per_molecule": [0.02, 0.04], "doubts": ["Some of these results are doubtful; see the notes after them."], "notes_on_the_results": {"doubts": ["Not every molecule has a bond to the face, going by distances.", "Protons moved as it relaxed. In each cell the molecules have given none to the face, where by the equation they give 3. The values are of the relaxed structure.", "One of the face's Cu has moved by 1.1 Å under the layer, and the values include that change of the face."]}}, {"molecules_per_nm²": 3.23, "area_per_molecule_Å²": 31.0, "molecules_in_the_cell": 1, "k_points": "3×3", "energy_of_the_equation_per_molecule_eV": {"rev-vdW-DF2": -2.03, "r²SCAN+rVV10": -2.12, "optB88-vdW": -2.47, "BEEF-vdW": -1.75}, "energy_per_area_in_rev-vdW-DF2_eV_per_nm²": -6.5, "change_of_work_function_eV": {"rev-vdW-DF2": -1.82, "r²SCAN+rVV10": -1.86, "optB88-vdW": -1.83, "BEEF-vdW": -1.77}, "tilt_of_each_tail_degrees": [52], "thickness_Å": 10.4, "gauche_bonds_within_the_cell's_tails": 0, "each_molecule's_bonds_to_the_face_Å": ["O–Cu 1.95"], "packings_relaxed_with_the_potential": 183, "DFT's_other_packings_above_it_eV_per_molecule": [0.05, 0.09], "doubts": ["Some of these results are doubtful; see the notes after them."], "notes_on_the_results": {"doubts": ["Protons moved as it relaxed. In each cell the molecules have given none to the face, where by the equation they give 1. The values are of the relaxed structure.", "One of the face's Cu has moved by 1.4 Å under the layer, and the values include that change of the face."]}}], "between_the_densities": {"molecules_per_nm²_with_the_lowest_energy_per_molecule": {"rev-vdW-DF2": 3.23, "r²SCAN+rVV10": 3.23, "optB88-vdW": 3.23, "BEEF-vdW": 3.23}, "one_density_is_within_0.05_eV_of_the_lowest_in_every_method": true, "energy_of_each_added_molecule_eV": {"from 3.23 to 4.84 per nm²": {"rev-vdW-DF2": -1.8, "r²SCAN+rVV10": -1.9, "optB88-vdW": -2.3, "BEEF-vdW": -1.1}}, "note": "An added molecule's energy is a small difference between two layers, which magnifies their errors several times."}, "structure_of_one_layer": {"molecules_per_nm²": 3.23, "cell_Å": [[2.991, -5.181, 0.0], [2.991, 5.181, 0.0], [0.0, 0.0, 42.0]], "atoms_Å": ["O 3.50 1.74 1.00 held", "Cu 0.98 -0.50 2.22 held", "Cu 2.12 2.66 1.72 held", "Cu 1.95 -2.58 1.63 held", "Cu 3.38 0.08 1.69 held", "O 3.50 -1.71 2.11 held", "O 2.84 -4.79 3.47 held", "Cu 3.04 -1.50 3.91 held", "Cu 4.33 1.22 4.16 held", "Cu 1.33 1.23 4.21 held", "Cu 2.77 3.87 4.25 held", "O 2.84 2.11 4.84 held", "O 2.76 -1.35 5.77", "Cu 2.78 2.09 6.68", "Cu 1.27 -0.49 6.52", "Cu 4.25 -0.49 6.52", "Cu 2.76 -3.06 6.53", "O 5.76 0.38 7.23", "O 2.70 2.07 8.53", "Cu 2.49 5.42 9.07", "Cu 4.07 -2.27 8.92", "Cu 4.25 2.97 9.05", "Cu 2.62 0.25 8.91", "O 2.72 -1.37 9.81", "O 4.87 -0.03 10.90", "C 5.76 -0.53 11.95", "C 6.81 0.52 12.24", "C 7.71 0.11 13.40", "C 8.76 1.16 13.76", "C 9.59 0.79 14.99", "C 10.65 1.83 15.35", "C 11.48 1.45 16.58", "C 12.54 2.48 16.95", "C 13.37 2.10 18.17", "C 14.43 3.13 18.55", "C 15.26 2.73 19.77", "C 16.33 3.77 20.13", "H 6.22 -1.48 11.61", "H 5.13 -0.73 12.84", "H 6.30 1.48 12.47", "H 7.41 0.69 11.33", "H 8.22 -0.85 13.15", "H 7.09 -0.11 14.30", "H 9.42 1.33 12.89", "H 8.25 2.13 13.95", "H 10.09 -0.19 14.82", "H 8.92 0.64 15.85", "H 10.15 2.81 15.54", "H 11.32 2.00 14.49", "H 10.80 1.29 17.44", "H 11.97 0.47 16.40", "H 13.22 2.64 16.08", "H 12.06 3.46 17.12", "H 13.86 1.12 17.99", "H 12.69 1.94 19.04", "H 13.94 4.11 18.74", "H 15.11 3.29 17.69", "H 14.59 2.58 20.63", "H 15.75 1.76 19.58", "H 17.02 3.94 19.29", "H 16.93 3.46 21.00", "H 15.87 4.74 20.37", "H 4.07 -0.62 10.78"]}, "run_times": ["rev-vdW-DF2 relaxation of a molecule in VASP, with the learned potential PET-MAD-S choosing the steps, 2 runs (39 atoms): 307 to 348 s each on 32 vCPUs (AMD EPYC).", "single points of a molecule in VASP, in rev-vdW-DF2, optB88-vdW, BEEF-vdW (39 atoms): 486 s on 32 vCPUs (AMD EPYC).", "single points of a molecule in VASP, in r²SCAN+rVV10 (39 atoms): 448 s on 32 vCPUs (AMD EPYC).", "search over packings with the learned potential PET-MAD-S and D3, 6 runs (75 to 165 atoms): 576 to 1,655 s each on 32 vCPUs (AMD EPYC, Intel Xeon).", "rev-vdW-DF2 relaxation in VASP, with the learned potential PET-MAD-S choosing the steps, 6 runs (63 to 165 atoms): 466 to 2,678 s each on 32 vCPUs (AMD EPYC).", "rev-vdW-DF2 relaxation in VASP, with the learned potential PET-MAD-S choosing the steps, 4 runs (24 to 48 atoms): 1,128 to 4,440 s each on 16 vCPUs (AMD EPYC, Intel Xeon).", "single points in VASP, in rev-vdW-DF2, optB88-vdW, BEEF-vdW, 2 runs (63 to 165 atoms): 838 to 906 s each on 32 vCPUs (AMD EPYC, Intel Xeon).", "single points in VASP, in r²SCAN+rVV10, 4 runs (24 to 165 atoms): 332 to 788 s each on 32 vCPUs (AMD EPYC, Intel Xeon).", "single points in VASP, in rev-vdW-DF2, with spin, 2 runs (63 to 165 atoms): 402 to 1,157 s each on 32 vCPUs (AMD EPYC).", "single points in VASP, in rev-vdW-DF2, optB88-vdW, BEEF-vdW, 2 runs (24 to 48 atoms): 1,032 to 1,512 s each on 16 vCPUs (AMD EPYC, Intel Xeon).", "search over packings with the learned potential PET-MAD-S and D3, 6 runs (33 to 63 atoms): 125 to 376 s each on 16 vCPUs (AMD EPYC, Intel Xeon)."]}